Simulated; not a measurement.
{"material": "C2/c Nb₂O₅(100) on I4/mmm Sr₄P₂O(101)", "family": "junctions of semiconductors and insulators", "design": {"substrate": "Sr4P2O", "film": "Nb2O5", "fit": 1}, "method": "One abrupt interface between two stoichiometric slabs in vacuum, at 0 K, with the film strained to the substrate. Indices are on the axes of each space group's standard setting. Each crystal was relaxed beforehand in r²SCAN+rVV10 in VASP. The learned potential PET-MAD ranked its faces and endings, and with D3 chose the arrangement, and but for magnetic metals and some other magnets set the film's thinning and inner displacements and each slab's far face, which DFT holds as they are. r²SCAN+rVV10 in our DFT code (PAW, 480 eV, dipole correction) relaxed up to 6 Å on each side of the interface, and the same atoms of each slab alone, for up to three pairs of endings. The values are those of the pair with the highest work of separation less the cost of its two cuts, which is the potential's less what the bare slabs gain in DFT. Band edges are those of the unstrained bulk crystals in HSE06, plus any spin–orbit shift from r²SCAN in VASP, lined up by the atoms' potentials in each slab's middle, and followed to the interface along any field there.", "check_against_measurements": {"summary": "The valence offsets were compared with published measurements on 103 pairs, whatever face was measured, and the conduction offsets on 40, many of them derived from measured gaps. They were 0.91 and 0.93 eV off (root mean square). Half of the valence offsets were within 0.38 eV, but 19 missed by over 1 eV, and the worst by 3.9 eV. Sorted afterwards, those with a face that is said to be made neutral by a partly filled plane, or with a warning of a field, did no better than predicting no change, and those with a gap of over 6 eV were about 1.2 eV off. The work and the dipole are unchecked. About a fifth of the library was added after this comparison: most of its magnets, ordered alloys and semimetals, every crystal of over 24 atoms, and those with Pr, Nd or a noble gas.", "properties": {"valence offset": {"bar": "missed, with a mean error in a change of 0.92 eV, against a bar of 0.35 and 1.76 for predicting no change", "least_change_taken_as_resolved": "0.95 eV"}, "conduction offset": {"bar": "missed, with a mean error in a change of 0.70 eV, against a bar of 0.35 and 1.42 for predicting no change", "least_change_taken_as_resolved": "0.95 eV"}}}, "known_limit": "Our DFT code often warns that a k-mesh, which is shifted off Γ, lacks the crystal's symmetry. For 107 bulk crystals with that warning, the HSE06 gaps were within 0.1 eV of VASP's. Its effect on the slabs is untested.", "warnings": ["Nothing tests how far the two crystals would react in time, or whether this interface could be grown. Other faces, endings or oxygen contents can give very different values."], "caution": "Some of these results are doubtful; see the notes after them.", "substrate": {"formula": "Sr4P2O", "space_group": "I4/mmm", "lattice_lengths_A": [4.796, 4.796, 15.947], "face": "(101)", "cells_in_the_ending": 1, "outer_planes_before_relaxing": "Sr, P at 0.9 Å, Sr at 1.5 Å, P at 2.1 Å", "on_the_relaxed_bare_face": "each element's outermost atom lies at a depth of 0.0 Å for Sr, 0.7 Å for P and 3.1 Å for O", "hse06_gap_eV": 1.91, "r2scan_rvv10_gap_without_spin_orbit_coupling_eV": 1.52, "spin_orbit_coupling_included": true, "bare_ionisation_energy_eV": 3.08, "bare_electron_affinity_eV": 1.18}, "film": {"formula": "Nb2O5", "space_group": "C2/c", "lattice_lengths_A": [12.77, 4.868, 5.545], "face": "(100)", "cells_in_the_ending": 1, "outer_planes_before_relaxing": "O₂, Nb₂ at 0.8 Å, O₂ at 1.2 Å, O₂ at 2.5 Å", "on_the_relaxed_bare_face": "each element's outermost atom lies at a depth of 0.0 Å for O and 0.8 Å for Nb", "note": "The lattice lengths are the unstrained crystal's, and the bare levels the strained film's.", "hse06_gap_eV": 4.11, "r2scan_rvv10_gap_without_spin_orbit_coupling_eV": 3.09, "spin_orbit_coupling_included": true, "bare_ionisation_energy_eV": 8.87, "bare_electron_affinity_eV": 4.76}, "fit": "3 cells of Nb₂O₅(100) on 2 of Sr₄P₂O(101), with [010] along [010], in 79.9 Å² and 196 atoms; the film is strained by +0.1% and −1.5% in the plane and +0.5% along its normal", "values": {"valence_offset_eV": -3.34, "conduction_offset_eV": -1.14, "work_of_separation_J_per_m2": 1.87, "shortest_distance_across_A": 2.36, "interface_dipole_eV": 2.45, "alignment": "staggered (type II), with the lower conduction edge in Nb₂O₅ and the higher valence edge in Sr₄P₂O"}, "standard_errors": {}, "definitions": {"valence_offset_eV": "The film's valence edge less the substrate's.", "conduction_offset_eV": "The film's conduction edge less the substrate's.", "work_of_separation_J_per_m2": "The energy to part the interface into two relaxed slabs, with the film still strained.", "shortest_distance_across_A": "The shortest distance between an atom of the substrate and one of the film.", "interface_dipole_eV": "How far joining raises the film's levels against the substrate's, from where a common vacuum level puts them."}, "search": ["the learned potential PET-MAD, with D3's dispersion, relaxed 32 placings of 2 pairs of endings, and has a work of separation of 1.47 J/m² for this one", "Sr₄P₂O ends, before relaxing and in one cell of its face, in Sr, P at 0.9 Å, Sr at 1.5 Å, P at 2.1 Å", "Nb₂O₅ ends, before relaxing and in one cell of its face, in O₂, Nb₂ at 0.8 Å, O₂ at 1.2 Å, O₂ at 2.5 Å"], "other_endings": ["in the same DFT with Sr₄P₂O ending in SrO, Sr at 0.8 Å, P at 1.7 Å, Sr at 2.3 Å, which ranks 0.37 J/m² behind: valence offset −3.67 eV, conduction offset −1.47 eV, dipole +2.44 eV and work of separation 1.50 J/m², with a bare ionisation energy of 2.77 eV for Sr₄P₂O and Nb–O nearest across (its joined cell's furthest atom, of O, moved 0.52 Å; less sure, for a field in a slab, charge in r²SCAN's own bands and states deep in a bare slab's gap)"], "bonding": "shortest distance across 2.36 Å (Nb–P, the film's atom first); contacts within 1.17 times their covalent radii and 0.7 Å of both atoms' shortest: Nb–P 2.5 per nm² at 2.36 Å, O–Sr 12.5 per nm² at 2.36–2.77 Å", "structure": {"cell_A": [[4.796, 0.0, 0.0], [0.0, 16.653, 0.0], [0.0, 0.0, 56.0]], "symbols": "Sr O Sr P Sr P Sr Sr O Sr P Sr P Sr Sr O Sr P Sr P Sr Sr O Sr P Sr P Sr Sr O Sr P Sr P Sr Sr O Sr P Sr P Sr Sr O Sr P Sr P Sr Sr O Sr P Sr P Sr Sr O Sr P Sr P Sr Sr O Sr P Sr P Sr O O Nb Nb O O O O O O Nb Nb O O O O Nb Nb O O O O O O Nb Nb O O O O Nb Nb O O O O O O Nb Nb O O O O Nb Nb O O O O O O Nb Nb O O O O Nb Nb O O O O O O Nb Nb O O O O Nb Nb O O O O O O Nb Nb O O O O Nb Nb O O O O O O Nb Nb O O O O Nb Nb O O O O O O Nb Nb O O O O Nb Nb O O O O O O Nb Nb O O", "substrate_atoms": 70, "positions_from_the_learned_potential_A": [[2.39, 6.71, 7.59], [4.79, 7.31, 7.75], [2.39, 1.1, 8.88], [2.4, 4.09, 9.49], [0.0, 5.97, 9.79], [2.39, 8.3, 10.51], [4.79, 2.88, 11.5], [2.4, 5.6, 12.22], [4.8, 5.61, 12.22], [-0.0, 8.2, 13.0], [2.4, 2.77, 13.88], [-0.0, 4.83, 14.5], [2.4, 6.9, 15.12], [0.0, 1.47, 15.99], [2.4, 4.14, 16.79], [0.0, 4.14, 16.79], [-0.0, 6.82, 17.6], [2.4, 1.39, 18.47], [-0.0, 3.45, 19.09], [2.4, 5.52, 19.71], [0.0, 0.09, 20.58], [2.4, 2.76, 21.39], [0.0, 2.76, 21.39], [-0.0, 5.44, 22.19], [2.4, 0.01, 23.06], [0.0, 2.07, 23.68], [2.36, 4.18, 24.2], [2.44, 7.07, 25.23], [2.25, 1.35, 26.01], [4.65, 1.49, 26.04], [4.68, 4.05, 26.62], [4.78, 6.95, 27.33], [4.34, 0.98, 28.54], [1.99, 2.9, 28.69], [2.28, 5.87, 29.25], [4.79, 15.04, 7.59], [2.39, 15.64, 7.75], [4.79, 9.43, 8.88], [0.0, 12.42, 9.49], [2.4, 14.29, 9.79], [4.79, 16.62, 10.51], [2.4, 11.21, 11.5], [4.8, 13.93, 12.22], [2.4, 13.94, 12.22], [2.4, 16.52, 13.0], [4.8, 11.1, 13.88], [2.4, 13.16, 14.5], [0.0, 15.22, 15.12], [2.4, 9.8, 15.99], [-0.0, 12.47, 16.79], [2.4, 12.47, 16.79], [2.4, 15.14, 17.6], [4.8, 9.72, 18.47], [2.4, 11.78, 19.09], [0.0, 13.84, 19.71], [2.4, 8.42, 20.58], [-0.0, 11.09, 21.39], [2.4, 11.09, 21.39], [2.4, 13.76, 22.19], [4.8, 8.33, 23.06], [2.4, 10.4, 23.68], [0.03, 12.51, 24.2], [4.76, 15.4, 25.23], [0.15, 9.67, 26.01], [2.55, 9.81, 26.04], [2.52, 12.38, 26.62], [2.42, 15.28, 27.33], [2.85, 9.31, 28.54], [0.42, 11.22, 28.68], [0.14, 14.19, 29.25], [3.76, 13.14, 48.41], [3.45, 15.92, 48.4], [4.67, 14.7, 47.58], [2.55, 0.82, 47.58], [1.08, 16.19, 47.57], [1.34, 13.41, 47.56], [3.14, 0.73, 45.8], [4.08, 14.6, 45.79], [1.49, 15.48, 44.46], [0.94, 12.7, 44.47], [2.46, 0.29, 44.06], [4.77, 14.16, 44.06], [3.27, 13.26, 43.23], [3.96, 16.04, 43.23], [1.56, 0.46, 42.16], [0.87, 14.33, 42.16], [2.36, 13.43, 41.32], [0.07, 16.21, 41.32], [3.36, 14.87, 40.93], [3.87, 1.0, 40.93], [0.77, 15.74, 39.6], [1.66, 12.96, 39.6], [3.87, 13.83, 38.26], [3.36, 16.61, 38.27], [0.07, 15.28, 37.87], [2.36, 1.4, 37.87], [0.87, 0.5, 37.03], [1.56, 14.38, 37.03], [3.94, 15.45, 35.98], [3.26, 1.58, 35.91], [0.01, 0.69, 35.22], [2.42, 14.53, 35.21], [0.98, 13.22, 34.64], [1.46, 15.98, 34.68], [3.27, 14.14, 33.47], [4.0, 0.18, 33.49], [1.49, 1.27, 31.75], [1.15, 15.23, 31.45], [2.54, 13.95, 31.8], [4.72, 0.1, 31.83], [3.58, 15.6, 30.82], [3.68, 12.9, 30.78], [3.76, 7.59, 48.41], [3.45, 10.37, 48.4], [4.67, 9.15, 47.58], [2.55, 11.92, 47.58], [1.08, 10.64, 47.57], [1.34, 7.86, 47.56], [3.14, 11.83, 45.8], [4.08, 9.05, 45.79], [1.49, 9.93, 44.46], [0.94, 7.15, 44.47], [2.46, 11.39, 44.06], [4.77, 8.61, 44.06], [3.27, 7.71, 43.23], [3.96, 10.48, 43.23], [1.56, 11.56, 42.16], [0.87, 8.78, 42.16], [2.36, 7.88, 41.32], [0.07, 10.66, 41.32], [3.36, 9.32, 40.93], [3.87, 12.1, 40.93], [0.77, 10.18, 39.6], [1.66, 7.41, 39.6], [3.87, 8.28, 38.26], [3.36, 11.06, 38.27], [0.07, 9.72, 37.87], [2.36, 12.5, 37.87], [0.87, 11.6, 37.03], [1.56, 8.82, 37.03], [3.96, 9.91, 35.92], [3.28, 12.66, 35.91], [4.72, 11.76, 34.94], [2.42, 9.02, 35.23], [0.97, 7.65, 34.68], [1.48, 10.45, 34.68], [3.22, 8.51, 33.49], [4.15, 11.41, 33.21], [1.33, 12.51, 31.7], [0.93, 9.6, 31.76], [2.5, 8.42, 31.83], [4.78, 11.14, 31.24], [3.24, 9.93, 30.87], [3.64, 7.27, 30.83], [3.76, 2.04, 48.41], [3.45, 4.82, 48.4], [4.67, 3.6, 47.58], [2.55, 6.37, 47.58], [1.08, 5.09, 47.57], [1.34, 2.31, 47.56], [3.14, 6.28, 45.8], [4.08, 3.5, 45.79], [1.49, 4.37, 44.46], [0.94, 1.6, 44.47], [2.46, 5.84, 44.06], [4.77, 3.06, 44.06], [3.27, 2.16, 43.23], [3.96, 4.93, 43.23], [1.56, 6.01, 42.16], [0.87, 3.23, 42.16], [2.36, 2.33, 41.32], [0.07, 5.11, 41.32], [3.36, 3.77, 40.93], [3.87, 6.55, 40.93], [0.77, 4.63, 39.6], [1.66, 1.86, 39.6], [3.87, 2.73, 38.26], [3.36, 5.5, 38.27], [0.07, 4.17, 37.87], [2.36, 6.95, 37.87], [0.87, 6.05, 37.03], [1.56, 3.27, 37.03], [3.95, 4.34, 35.91], [3.28, 7.13, 35.97], [0.01, 6.2, 35.21], [2.5, 3.43, 34.95], [0.95, 2.12, 34.68], [1.45, 4.89, 34.65], [3.07, 3.08, 33.21], [3.95, 5.81, 33.47], [1.27, 6.9, 31.45], [1.1, 4.18, 31.71], [2.44, 2.82, 31.24], [4.68, 5.63, 31.81], [3.54, 4.57, 30.78], [3.98, 1.61, 30.87]], "relaxed_positions_A": [[2.39, 6.71, 7.59], [4.79, 7.31, 7.75], [2.39, 1.1, 8.88], [2.4, 4.09, 9.49], [0.0, 5.97, 9.79], [2.39, 8.3, 10.51], [4.79, 2.88, 11.5], [2.4, 5.6, 12.22], [4.8, 5.61, 12.22], [0.0, 8.2, 13.0], [2.4, 2.77, 13.88], [0.0, 4.83, 14.5], [2.4, 6.9, 15.12], [0.0, 1.47, 15.99], [2.4, 4.14, 16.79], [0.0, 4.14, 16.79], [0.0, 6.82, 17.6], [2.4, 1.39, 18.47], [0.0, 3.45, 19.09], [2.4, 5.52, 19.71], [0.0, 0.09, 20.58], [2.4, 2.76, 21.39], [0.0, 2.76, 21.39], [0.0, 5.44, 22.19], [2.4, 0.01, 23.06], [0.0, 2.07, 23.68], [2.38, 4.12, 24.27], [2.4, 7.03, 25.24], [2.37, 1.22, 25.95], [4.76, 1.44, 26.08], [4.72, 4.02, 26.53], [4.74, 6.9, 27.47], [4.7, 0.83, 28.61], [2.25, 2.86, 28.54], [2.14, 5.76, 29.39], [4.79, 15.04, 7.59], [2.39, 15.64, 7.75], [4.79, 9.43, 8.88], [0.0, 12.42, 9.49], [2.4, 14.29, 9.79], [4.79, 16.62, 10.51], [2.4, 11.21, 11.5], [4.8, 13.93, 12.22], [2.4, 13.94, 12.22], [2.4, 16.52, 13.0], [4.8, 11.1, 13.88], [2.4, 13.16, 14.5], [0.0, 15.22, 15.12], [2.4, 9.8, 15.99], [0.0, 12.47, 16.79], [2.4, 12.47, 16.79], [2.4, 15.14, 17.6], [4.8, 9.72, 18.47], [2.4, 11.78, 19.09], [0.0, 13.84, 19.71], [2.4, 8.42, 20.58], [0.0, 11.09, 21.39], [2.4, 11.09, 21.39], [2.4, 13.76, 22.19], [4.8, 8.33, 23.06], [2.4, 10.4, 23.68], [0.02, 12.45, 24.27], [4.8, 15.35, 25.24], [0.03, 9.55, 25.95], [2.43, 9.77, 26.09], [2.48, 12.35, 26.53], [2.46, 15.23, 27.47], [2.51, 9.15, 28.61], [0.16, 11.19, 28.54], [0.26, 14.09, 29.39], [3.75, 13.62, 48.29], [3.45, 16.4, 48.28], [4.66, 15.18, 47.46], [2.55, 1.3, 47.46], [1.07, 16.67, 47.45], [1.33, 13.89, 47.44], [3.14, 1.2, 45.68], [4.07, 15.08, 45.67], [1.48, 15.95, 44.34], [0.93, 13.18, 44.35], [2.45, 0.76, 43.94], [4.77, 14.64, 43.94], [3.26, 13.74, 43.11], [3.95, 16.51, 43.11], [1.56, 0.94, 42.04], [0.86, 14.81, 42.04], [2.35, 13.91, 41.2], [0.07, 16.69, 41.2], [3.35, 15.35, 40.81], [3.86, 1.48, 40.81], [0.76, 16.21, 39.48], [1.66, 13.44, 39.48], [3.87, 14.31, 38.14], [3.35, 17.09, 38.15], [0.06, 15.75, 37.75], [2.36, 1.88, 37.75], [0.86, 0.98, 36.91], [1.55, 14.85, 36.91], [3.94, 15.99, 35.86], [3.32, 2.08, 35.85], [-0.03, 1.13, 35.0], [2.52, 14.99, 35.01], [1.22, 13.47, 34.37], [1.4, 16.32, 34.35], [3.48, 14.57, 33.5], [4.09, 0.65, 33.32], [1.82, 0.91, 31.41], [1.42, 14.73, 31.82], [2.41, 13.17, 32.37], [5.27, -0.2, 32.0], [4.31, 15.99, 30.57], [3.58, 12.86, 30.97], [3.75, 8.07, 48.29], [3.45, 10.85, 48.28], [4.66, 9.63, 47.46], [2.55, 12.4, 47.46], [1.07, 11.12, 47.45], [1.33, 8.34, 47.44], [3.14, 12.31, 45.68], [4.07, 9.53, 45.67], [1.48, 10.4, 44.34], [0.93, 7.63, 44.35], [2.45, 11.87, 43.94], [4.77, 9.09, 43.94], [3.26, 8.19, 43.11], [3.95, 10.96, 43.11], [1.56, 12.04, 42.04], [0.86, 9.26, 42.04], [2.35, 8.36, 41.2], [0.07, 11.13, 41.2], [3.35, 9.8, 40.81], [3.86, 12.58, 40.81], [0.76, 10.66, 39.48], [1.66, 7.89, 39.48], [3.87, 8.76, 38.14], [3.35, 11.53, 38.15], [0.06, 10.2, 37.75], [2.36, 12.98, 37.75], [0.86, 12.08, 36.91], [1.55, 9.3, 36.91], [3.89, 10.4, 35.85], [3.36, 13.2, 35.91], [4.73, 12.19, 34.94], [2.45, 9.45, 35.0], [1.02, 7.99, 34.35], [1.26, 10.76, 34.56], [3.12, 8.97, 33.32], [3.6, 11.91, 33.5], [1.1, 11.97, 31.95], [0.6, 9.23, 31.41], [1.94, 8.13, 32.0], [4.53, 10.95, 30.85], [2.93, 10.18, 30.88], [2.91, 7.66, 30.57], [3.75, 2.52, 48.29], [3.45, 5.29, 48.28], [4.66, 4.08, 47.46], [2.55, 6.85, 47.46], [1.07, 5.57, 47.45], [1.33, 2.79, 47.44], [3.14, 6.76, 45.68], [4.07, 3.98, 45.67], [1.48, 4.85, 44.34], [0.93, 2.08, 44.35], [2.45, 6.32, 43.94], [4.77, 3.54, 43.94], [3.26, 2.64, 43.11], [3.95, 5.41, 43.11], [1.56, 6.49, 42.04], [0.86, 3.71, 42.04], [2.35, 2.81, 41.2], [0.07, 5.58, 41.2], [3.35, 4.25, 40.81], [3.86, 7.03, 40.81], [0.76, 5.11, 39.48], [1.66, 2.34, 39.48], [3.87, 3.2, 38.14], [3.35, 5.98, 38.15], [0.06, 4.65, 37.75], [2.36, 7.43, 37.75], [0.86, 6.53, 36.91], [1.55, 3.75, 36.91], [3.85, 4.87, 35.92], [3.27, 7.66, 35.86], [-0.1, 6.67, 35.01], [2.49, 3.87, 34.94], [1.16, 2.44, 34.55], [1.2, 5.15, 34.37], [3.62, 3.59, 33.5], [3.74, 6.25, 33.5], [1.0, 6.4, 31.82], [1.32, 3.64, 31.95], [2.68, 2.63, 30.85], [4.8, 4.85, 32.37], [3.63, 4.54, 30.97], [4.28, 1.86, 30.87]], "largest_force_eV_per_A": 0.021}, "notes_on_the_results": {"warnings": ["Alone, the slab of Sr₄P₂O carries a field, by which its bare levels were moved 0.13 eV.", "Alone, the slab of Nb₂O₅ has states deep in its gap, as a face that isn't fully reconstructed does. Its bare levels, the dipole and the work may therefore be far from a real surface's, and so may the line-up where the crystals hardly bond.", "The joined cell has rearranged, moving an atom of Nb in Nb₂O₅ by 1.2 Å, and another search could end elsewhere.", "The crystals have begun to react or mix, and the values include that. These atoms have lost at least half of their shortest bonds to their own crystal, and are bonded to the other: 4 O of Nb₂O₅ (from Nb to Sr)."]}, "run_times": ["structure search with the learned potential PET-MAD and D3 (196 atoms): 453 s on 16 vCPUs (AMD EPYC).", "r²SCAN+rVV10 potentials and edges of a bulk crystal in our DFT code, 2 runs (7 to 14 atoms): 6 to 8 s each on 16 vCPUs (AMD EPYC, Intel Xeon).", "HSE06 band edges of a bulk crystal in our DFT code, 2 runs (7 to 14 atoms): 9 to 19 s each on 16 vCPUs (AMD EPYC, Intel Xeon).", "r²SCAN+rVV10 relaxation of a slab in our DFT code, 5 runs (70 to 196 atoms): 93 to 1,733 s each on 16 vCPUs (AMD EPYC, Intel Xeon).", "r²SCAN+rVV10 single point of a slab in our DFT code, 5 runs (70 to 196 atoms): 63 to 1,146 s each on 16 vCPUs (AMD EPYC, Intel Xeon)."]}